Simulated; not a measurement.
{"series": "Thermal ALD from MoF6 and SiH4 and then H2", "what_changes": "the film or its face", "about": "These values are gathered from the members' own records, and the series may have further members that aren't given here. A pair of members is compared in the methods that have both. The methods disagree on it if two put it in opposite orders, each by more than any stated margin, and it's otherwise too close to tell if one is within that margin. Signs are counted likewise. A percentage is null where the mean size is within the margin. Agreement between methods doesn't show that they're right.", "quantities": [{"quantity": "the lowest temperature at which the film grows, limited or not, in K", "methods_and_checks": ["Our own mean-field simulations of thermal ALD on one face of the film, every 25 °C from 50 to 650 °C, with rate constants from plane-wave DFT: rev-vdW-DF2's structures and vibrations, and each functional's single points. Doses are 10 Pa of the precursor for 2 s and 100 Pa of each co-reactant for 10 s. optB88-vdW is close kin to rev-vdW-DF2, and RPBE has no dispersion, which can give a molecule a false barrier to landing. The model has only the film's own surface and buries free carbon only where a quantity says so, so it can miss the decomposition that ends a real window. It assumes that by-products never return, so that an uphill cycle can run, that a dose of Si or B limits itself, and that just one layer of a compound film can react in a cycle, and mixes freely. It also assumes that H and a co-reactant's own species don't crowd the precursor's, though in DFT's layers they do. Many windows rest on that, so a note gives rev-vdW-DF2's value with shared crowding where it differs. Each cycle has its own list of steps, whose choice can change a carbon-bearing precursor's growth hundreds of times, and decide whether there is any. A full layer can jam, since a step's products need their whole size in it, which can give a false lack of growth. Growth can be very sensitive to those sizes: making one residue 7% smaller cut one cycle's a hundredfold, and giving fragments that differ only in H their own sizes, in place of one, moved some onsets by over 200 K, in several functionals alike. Growth counts as the film's where it's near its composition, the precursor doesn't go on depositing with its residues, and no one foreign solid stays favoured, with over one atom a nm² of its foreign elements on the face, through all the doses (in unlimited growth, the precursor's) of the last cycle, or of most of the last ones where they swing. One usually is after some dose, so a real film may be impure. Growth doesn't count as self-limited where a longer dose of the precursor, or of a co-reactant with Al or Zn, was found to raise the deposit steeply, to several layers. All four functionals put every checked deposition from a halide, a carbonyl or RuO4 too far uphill, by about half of its enthalpy's mean size, so a lack of growth, or etching, may be false even where they agree. This model missed our pass mark against published processes (70% of each outcome right, and temperatures within 50 K, better than guessing their median and 75% in order). So did an earlier version, whose cases guided its changes. It ran at its own doses, on flat faces, and is fitted to no case, but wasn't built blind to any. Growth counted, self-limited or not, at any temperature that the paper tried, unless one foreign solid stayed favoured. The figures are rev-vdW-DF2's. Its new cases are too few for a pass. Of 6 processes that grew the metal, it grew it in 3, but all of those are just old cases with one more dose. In 6 that grew an oxide or a nitride, it grew no metal, but nothing else either. For 7 precursors, its temperatures of decomposition were a mean 219 K from the published ones (42% of the absolute temperature; +162 K with its sign), or 120 K (23%; +40 K) if their carbon can become graphite, against 85 K for guessing their median. Many of the published ones are only upper bounds, and one is disputed. On the old cases, which are no test of the changes, it grew the metal in 19 of the 24 that did (RPBE in 4, and rev-vdW-DF2 in 2 if every adsorbate crowds every other), and wrongly in 3 of the 11 that didn't. It was off by 78 K (16%; +58 K) in 18 lowest reported temperatures of growth, against 47 K for guessing, and by 267 K (50%; +255 K) in 8 of decomposition, or 126 K (24%; +37 K) with graphite, against 86 K. Temperatures outside 50 to 650 °C count as those ends, and without graphite 9 of the 15 precursors didn't decompose below 650 °C. Most of the processes that grew the metal burn the ligands of Ru, Rh or Ir, and none confirms the model's growth from a chloride, or of a silicide or an aluminide. The model also missed our pass mark on published processes for Co, Cu, Ni, Pt, W and four nitrides, with no silicide or aluminide among them. They were listed beforehand, but the model was then changed after runs on closely related cycles, and a few weren't calculated. In rev-vdW-DF2 it grew the metal in 13 of 15 that did (7 if every adsorbate crowds every other, and 4 in RPBE), though two of those were only a Cu precursor's own decomposition. The count stayed at 13 until more of nitrogen's steps were added, which made it 14, but that came after these results had been seen, so the gain is no test. It grew the metal in just 2 of 12 more that had been set aside as poorer tests. It grew a conducting nitride in 2 of 10 that did, and only from 450 °C. Of 28 that gave an oxide, another nitride or nothing, it wrongly grew the conductor in 11 (4 with that crowding), and nothing in 14. With O₂ or O₃ as the only co-reactant, all 12 processes of Co, Cu, Ni and W really gave oxides, but it gave the metal in 7. It was off by a mean 122 K (23% of the absolute temperature; +89 K with its sign) in 11 lowest reported temperatures of growth, most of all on the nitrides, against 79 K for guessing their median. In 11 temperatures of decomposition, many only bounds and none on Cu or Ni, it was off by 264 K (51%; +264 K), or 135 K (26%; +84 K) with graphite, against 66 K. Those figures count as 650 °C the 2 that didn't grow below that, and the 7 that didn't decompose (1 with graphite)."], "members": [{"member": "Mo₃Si(110)", "note": "None up to 923 K in rev-vdW-DF2, r²SCAN+rVV10, optB88-vdW and RPBE. MoF4 leaves as fast as its vapour pressure in the model allows at 225 °C in r²SCAN+rVV10. That rate is an upper bound, and the pressure can be several powers of ten off, so any etching, onset or end of growth there is unsure. In rev-vdW-DF2 at 175 to 400 °C a dose converts or removes nearly all of the main solid in the one layer within reach, so with a deeper reach it might go on. Near or below the simulated amounts of F*, DFT's layers rebuild the face or react, so their saturation is unsure, and a real face may go on reacting."}, {"member": "Mo₅Si₃(110)", "note": "None up to 923 K in rev-vdW-DF2, r²SCAN+rVV10, optB88-vdW and RPBE. MoF5 leaves as fast as its vapour pressure in the model allows at 50 to 75 °C in r²SCAN+rVV10. That rate is an upper bound, and the pressure can be several powers of ten off, so any etching, onset or end of growth there is unsure. In rev-vdW-DF2 at 300 to 400 °C a dose converts or removes nearly all of the main solid in the one layer within reach, so with a deeper reach it might go on. Near or below the simulated amounts of F*, DFT's layers rebuild the face or react, so their saturation is unsure, and a real face may go on reacting."}, {"member": "hexagonal MoSi₂(10-11)", "note": "With shared crowding, 573 K. MoF4 leaves as fast as its vapour pressure in the model allows at 200 °C in r²SCAN+rVV10; 150 °C in optB88-vdW. That rate is an upper bound, and the pressure can be several powers of ten off, so any etching, onset or end of growth there is unsure. In rev-vdW-DF2 at 100 to 400 °C a dose converts or removes nearly all of the main solid in the one layer within reach, so with a deeper reach it might go on. Near or below the simulated amounts of F*, DFT's layers rebuild the face or react, so their saturation is unsure, and a real face may go on reacting.", "rev-vdW-DF2": 423.0, "r²SCAN+rVV10": 448.0, "optB88-vdW": 448.0, "RPBE": 648.0}, {"member": "tetragonal MoSi₂(110)", "note": "Perhaps lower in optB88-vdW. At 250 °C rev-vdW-DF2 favours solid MoF3 after MoF6, by 0.34 eV an atom. The model keeps such atoms on top, for another dose to remove, so a real film may be less pure, or that solid. MoF4 or MoF5 leaves as fast as its vapour pressure in the model allows at 125 °C in rev-vdW-DF2; 50 °C in r²SCAN+rVV10; 50 °C in optB88-vdW. That rate is an upper bound, and the pressure can be several powers of ten off, so any etching, onset or end of growth there is unsure. In rev-vdW-DF2 at 100 to 400 °C a dose converts or removes nearly all of the main solid in the one layer within reach, so with a deeper reach it might go on. Near or below the simulated amounts of F*, DFT's layers rebuild the face or react, so their saturation is unsure, and a real face may go on reacting.", "rev-vdW-DF2": 348.0, "r²SCAN+rVV10": 523.0, "optB88-vdW": 323.0, "RPBE": 373.0}, {"member": "tetragonal MoSi₂(112)", "note": "None up to 923 K in RPBE. With shared crowding, 723 K. In rev-vdW-DF2 at 250 to 400 °C a dose converts or removes nearly all of the main solid in the one layer within reach, so with a deeper reach it might go on. Near or below the simulated amounts of F* and Si*, DFT's layers rebuild the face or react, so their saturation is unsure, and a real face may go on reacting.", "rev-vdW-DF2": 573.0, "r²SCAN+rVV10": 598.0, "optB88-vdW": 598.0}], "agreement": {"margin": 25.0, "all methods but RPBE": {"on_each_member's_sign": {"agree": 3, "disagree": 0}, "on_each_pair's_order": {"agree": 2, "disagree": 1}}, "all methods": {"on_each_member's_sign": {"agree": 3, "disagree": 0}, "on_each_pair's_order": {"agree": 2, "disagree": 1}}, "r²SCAN+rVV10 against rev-vdW-DF2": {"on_each_member's_sign": {"agree": 3, "disagree": 0}, "on_each_pair's_order": {"agree": 2, "disagree": 1}, "mean_difference": 75.0, "mean_absolute_difference_as_percent_of_the_mean_size": 16.7, "mean_absolute_difference_in_changes_between_members_as_percent_of_their_mean_size": 66.7}, "optB88-vdW against rev-vdW-DF2": {"on_each_member's_sign": {"agree": 3, "disagree": 0}, "on_each_pair's_order": {"agree": 3, "disagree": 0}, "mean_difference": 8.33, "mean_absolute_difference_as_percent_of_the_mean_size": 5.6, "mean_absolute_difference_in_changes_between_members_as_percent_of_their_mean_size": 22.2}, "RPBE against rev-vdW-DF2": {"on_each_member's_sign": {"agree": 2, "disagree": 0}, "on_each_pair's_order": {"agree": 1, "disagree": 0}, "mean_difference": 125.0, "mean_absolute_difference_as_percent_of_the_mean_size": 32.4, "mean_absolute_difference_in_changes_between_members_as_percent_of_their_mean_size": 266.7}}}, {"quantity": "the width of the film's window of self-limited growth up to 400 °C, in K (25 for each temperature in it)", "methods_and_checks": ["Our own mean-field simulations of thermal ALD on one face of the film, every 25 °C from 50 to 650 °C, with rate constants from plane-wave DFT: rev-vdW-DF2's structures and vibrations, and each functional's single points. Doses are 10 Pa of the precursor for 2 s and 100 Pa of each co-reactant for 10 s. optB88-vdW is close kin to rev-vdW-DF2, and RPBE has no dispersion, which can give a molecule a false barrier to landing. The model has only the film's own surface and buries free carbon only where a quantity says so, so it can miss the decomposition that ends a real window. It assumes that by-products never return, so that an uphill cycle can run, that a dose of Si or B limits itself, and that just one layer of a compound film can react in a cycle, and mixes freely. It also assumes that H and a co-reactant's own species don't crowd the precursor's, though in DFT's layers they do. Many windows rest on that, so a note gives rev-vdW-DF2's value with shared crowding where it differs. Each cycle has its own list of steps, whose choice can change a carbon-bearing precursor's growth hundreds of times, and decide whether there is any. A full layer can jam, since a step's products need their whole size in it, which can give a false lack of growth. Growth can be very sensitive to those sizes: making one residue 7% smaller cut one cycle's a hundredfold, and giving fragments that differ only in H their own sizes, in place of one, moved some onsets by over 200 K, in several functionals alike. Growth counts as the film's where it's near its composition, the precursor doesn't go on depositing with its residues, and no one foreign solid stays favoured, with over one atom a nm² of its foreign elements on the face, through all the doses (in unlimited growth, the precursor's) of the last cycle, or of most of the last ones where they swing. One usually is after some dose, so a real film may be impure. Growth doesn't count as self-limited where a longer dose of the precursor, or of a co-reactant with Al or Zn, was found to raise the deposit steeply, to several layers. All four functionals put every checked deposition from a halide, a carbonyl or RuO4 too far uphill, by about half of its enthalpy's mean size, so a lack of growth, or etching, may be false even where they agree. This model missed our pass mark against published processes (70% of each outcome right, and temperatures within 50 K, better than guessing their median and 75% in order). So did an earlier version, whose cases guided its changes. It ran at its own doses, on flat faces, and is fitted to no case, but wasn't built blind to any. Growth counted, self-limited or not, at any temperature that the paper tried, unless one foreign solid stayed favoured. The figures are rev-vdW-DF2's. Its new cases are too few for a pass. Of 6 processes that grew the metal, it grew it in 3, but all of those are just old cases with one more dose. In 6 that grew an oxide or a nitride, it grew no metal, but nothing else either. For 7 precursors, its temperatures of decomposition were a mean 219 K from the published ones (42% of the absolute temperature; +162 K with its sign), or 120 K (23%; +40 K) if their carbon can become graphite, against 85 K for guessing their median. Many of the published ones are only upper bounds, and one is disputed. On the old cases, which are no test of the changes, it grew the metal in 19 of the 24 that did (RPBE in 4, and rev-vdW-DF2 in 2 if every adsorbate crowds every other), and wrongly in 3 of the 11 that didn't. It was off by 78 K (16%; +58 K) in 18 lowest reported temperatures of growth, against 47 K for guessing, and by 267 K (50%; +255 K) in 8 of decomposition, or 126 K (24%; +37 K) with graphite, against 86 K. Temperatures outside 50 to 650 °C count as those ends, and without graphite 9 of the 15 precursors didn't decompose below 650 °C. Most of the processes that grew the metal burn the ligands of Ru, Rh or Ir, and none confirms the model's growth from a chloride, or of a silicide or an aluminide. The model also missed our pass mark on published processes for Co, Cu, Ni, Pt, W and four nitrides, with no silicide or aluminide among them. They were listed beforehand, but the model was then changed after runs on closely related cycles, and a few weren't calculated. In rev-vdW-DF2 it grew the metal in 13 of 15 that did (7 if every adsorbate crowds every other, and 4 in RPBE), though two of those were only a Cu precursor's own decomposition. The count stayed at 13 until more of nitrogen's steps were added, which made it 14, but that came after these results had been seen, so the gain is no test. It grew the metal in just 2 of 12 more that had been set aside as poorer tests. It grew a conducting nitride in 2 of 10 that did, and only from 450 °C. Of 28 that gave an oxide, another nitride or nothing, it wrongly grew the conductor in 11 (4 with that crowding), and nothing in 14. With O₂ or O₃ as the only co-reactant, all 12 processes of Co, Cu, Ni and W really gave oxides, but it gave the metal in 7. It was off by a mean 122 K (23% of the absolute temperature; +89 K with its sign) in 11 lowest reported temperatures of growth, most of all on the nitrides, against 79 K for guessing their median. In 11 temperatures of decomposition, many only bounds and none on Cu or Ni, it was off by 264 K (51%; +264 K), or 135 K (26%; +84 K) with graphite, against 66 K. Those figures count as 650 °C the 2 that didn't grow below that, and the 7 that didn't decompose (1 with graphite)."], "members": [{"member": "Mo₃Si(110)", "note": "MoF4 leaves as fast as its vapour pressure in the model allows at 225 °C in r²SCAN+rVV10. That rate is an upper bound, and the pressure can be several powers of ten off, so any etching, onset or end of growth there is unsure. In rev-vdW-DF2 at 175 to 400 °C a dose converts or removes nearly all of the main solid in the one layer within reach, so with a deeper reach it might go on. Near or below the simulated amounts of F*, DFT's layers rebuild the face or react, so their saturation is unsure, and a real face may go on reacting.", "rev-vdW-DF2": 0.0, "r²SCAN+rVV10": 0.0, "optB88-vdW": 0.0, "RPBE": 0.0}, {"member": "Mo₅Si₃(110)", "note": "MoF5 leaves as fast as its vapour pressure in the model allows at 50 to 75 °C in r²SCAN+rVV10. That rate is an upper bound, and the pressure can be several powers of ten off, so any etching, onset or end of growth there is unsure. In rev-vdW-DF2 at 300 to 400 °C a dose converts or removes nearly all of the main solid in the one layer within reach, so with a deeper reach it might go on. Near or below the simulated amounts of F*, DFT's layers rebuild the face or react, so their saturation is unsure, and a real face may go on reacting.", "rev-vdW-DF2": 0.0, "r²SCAN+rVV10": 0.0, "optB88-vdW": 0.0, "RPBE": 0.0}, {"member": "hexagonal MoSi₂(10-11)", "note": "With shared crowding, 125 K. MoF4 leaves as fast as its vapour pressure in the model allows at 200 °C in r²SCAN+rVV10; 150 °C in optB88-vdW. That rate is an upper bound, and the pressure can be several powers of ten off, so any etching, onset or end of growth there is unsure. In rev-vdW-DF2 at 100 to 400 °C a dose converts or removes nearly all of the main solid in the one layer within reach, so with a deeper reach it might go on. Near or below the simulated amounts of F*, DFT's layers rebuild the face or react, so their saturation is unsure, and a real face may go on reacting.", "rev-vdW-DF2": 275.0, "r²SCAN+rVV10": 250.0, "optB88-vdW": 250.0, "RPBE": 50.0}, {"member": "tetragonal MoSi₂(110)", "note": "With shared crowding, 300 K. At 250 °C rev-vdW-DF2 favours solid MoF3 after MoF6, by 0.34 eV an atom. The model keeps such atoms on top, for another dose to remove, so a real film may be less pure, or that solid. MoF4 or MoF5 leaves as fast as its vapour pressure in the model allows at 125 °C in rev-vdW-DF2; 50 °C in r²SCAN+rVV10; 50 °C in optB88-vdW. That rate is an upper bound, and the pressure can be several powers of ten off, so any etching, onset or end of growth there is unsure. In rev-vdW-DF2 at 100 to 400 °C a dose converts or removes nearly all of the main solid in the one layer within reach, so with a deeper reach it might go on. Near or below the simulated amounts of F*, DFT's layers rebuild the face or react, so their saturation is unsure, and a real face may go on reacting.", "r²SCAN+rVV10": 175.0}, {"member": "tetragonal MoSi₂(112)", "note": "With shared crowding, 0 K. In rev-vdW-DF2 at 250 to 400 °C a dose converts or removes nearly all of the main solid in the one layer within reach, so with a deeper reach it might go on. Near or below the simulated amounts of F* and Si*, DFT's layers rebuild the face or react, so their saturation is unsure, and a real face may go on reacting.", "rev-vdW-DF2": 125.0, "r²SCAN+rVV10": 100.0, "optB88-vdW": 100.0, "RPBE": 0.0}]}]}